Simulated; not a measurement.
{"series": "Selective deposition: MoCp₂H₂ [bis(cyclopentadienyl)dihydridomolybdenum] on a layer of BuSH [butanethiol] on each surface", "what_changes": "the surface", "about": "These values are gathered from the members' own records, and the series may have further members that aren't given here. A pair of members is compared in the methods that have both. The methods disagree on it if two put it in opposite orders, each by more than any stated margin, and it's otherwise too close to tell if one is within that margin. Signs are counted likewise. A percentage is null where the mean size is within the margin. Agreement between methods doesn't show that they're right.", "quantities": [{"quantity": "the whole precursor's adsorption energy on the full layer, in eV", "methods_and_checks": ["Plane-wave PAW DFT on slabs in the DFT code. Learned potentials proposed the structures, r²SCAN+rVV10 converged them, and any other method is a single point on those. Energies have no zero-point terms. Each member has the fastest of its searched reactions, by transition-state theory at 250 °C and 10 Pa, so the sort can change along the series. A product can fall back until its by-product leaves, or until a further step uses it up, which is assumed to take a second. An H atom that splits off an arriving molecule on a metal is assumed not to return. The layer is one packing in a small periodic cell, on an ideal slab, and a missing molecule repeats in every cell. A real layer has a range of gaps, and boundaries and dirt, and can spread aside to make room. A co-reactant can also change it, as by hydrolysing a silane's remaining ligands. So these numbers don't say whether a real film grows. No barrier in a layer has been checked against a measurement. Forty cases on layers were searched again, from another seed and with twice the effort. In r²SCAN+rVV10, 76 bound states moved by 0.06 eV on average (5% of the binding), and three were lower by 0.2 to 0.9 eV. 126 reactions' tops moved by 0.15 eV (13% of their mean distance from the gas's level): 12 were lower by 0.2 to 1.3 eV, and 14 higher by 0.2 to 1.0. So the fastest rate at 250 °C moved over a hundredfold on 17 of 75 faces. Both searches share their potentials and their rules for sites, and can miss the same path. These are calculated steps on ideal slabs, and no forecast of whether or where a film grows, even where the methods agree. A rule that we built on such steps called 22 of 50 published cases of selective deposition rightly (44%), where always saying “no selectivity” gets 25."], "members": [{"member": "bare Mo(110)", "r²SCAN+rVV10": -0.41, "rev-vdW-DF2": -0.35, "optB88-vdW": -0.53}, {"member": "bare TiN(100)", "r²SCAN+rVV10": -0.39, "rev-vdW-DF2": -0.35, "optB88-vdW": -0.53}, {"member": "bare W(110)", "r²SCAN+rVV10": -0.36, "rev-vdW-DF2": -0.31, "optB88-vdW": -0.5}], "agreement": {"margin": 0.1, "all methods": {"on_each_member's_sign": {"agree": 3, "disagree": 0}, "on_each_pair's_order": {"agree": 0, "disagree": 0, "too_close_to_tell": 3}}, "rev-vdW-DF2 against r²SCAN+rVV10": {"on_each_member's_sign": {"agree": 3, "disagree": 0}, "on_each_pair's_order": {"agree": 0, "disagree": 0, "too_close_to_tell": 3}, "mean_difference": 0.05, "mean_absolute_difference_as_percent_of_the_mean_size": 12.9, "mean_absolute_difference_in_changes_between_members_as_percent_of_their_mean_size": null}, "optB88-vdW against r²SCAN+rVV10": {"on_each_member's_sign": {"agree": 3, "disagree": 0}, "on_each_pair's_order": {"agree": 0, "disagree": 0, "too_close_to_tell": 3}, "mean_difference": -0.133, "mean_absolute_difference_as_percent_of_the_mean_size": 34.5, "mean_absolute_difference_in_changes_between_members_as_percent_of_their_mean_size": null}}}, {"quantity": "the energy of the fastest reaction's top on the full layer, from the reactants, in eV", "methods_and_checks": ["Plane-wave PAW DFT on slabs in the DFT code. Learned potentials proposed the structures, r²SCAN+rVV10 converged them, and any other method is a single point on those. Energies have no zero-point terms. Each member has the fastest of its searched reactions, by transition-state theory at 250 °C and 10 Pa, so the sort can change along the series. A product can fall back until its by-product leaves, or until a further step uses it up, which is assumed to take a second. An H atom that splits off an arriving molecule on a metal is assumed not to return. The layer is one packing in a small periodic cell, on an ideal slab, and a missing molecule repeats in every cell. A real layer has a range of gaps, and boundaries and dirt, and can spread aside to make room. A co-reactant can also change it, as by hydrolysing a silane's remaining ligands. So these numbers don't say whether a real film grows. No barrier in a layer has been checked against a measurement. Forty cases on layers were searched again, from another seed and with twice the effort. In r²SCAN+rVV10, 76 bound states moved by 0.06 eV on average (5% of the binding), and three were lower by 0.2 to 0.9 eV. 126 reactions' tops moved by 0.15 eV (13% of their mean distance from the gas's level): 12 were lower by 0.2 to 1.3 eV, and 14 higher by 0.2 to 1.0. So the fastest rate at 250 °C moved over a hundredfold on 17 of 75 faces. Both searches share their potentials and their rules for sites, and can miss the same path. These are calculated steps on ideal slabs, and no forecast of whether or where a film grows, even where the methods agree. A rule that we built on such steps called 22 of 50 published cases of selective deposition rightly (44%), where always saying “no selectivity” gets 25."], "members": [{"member": "bare Mo(110)", "note": "MoCp₂H₂ → MoH(C₅H₅)₂* + H*. Its top is a constrained structure, and no saddle. Somewhere on its path inhibitors have moved across the face, with no barrier calculated for that.", "r²SCAN+rVV10": 3.26, "rev-vdW-DF2": 3.52, "optB88-vdW": 3.38}, {"member": "bare TiN(100)", "note": "[C₄H₉S]* + MoCp₂H₂ → H* + [C₄H₉S]MoH(C₅H₅)₂, where the inhibitor's group is in square brackets. Its top is a constrained structure, and no saddle.", "r²SCAN+rVV10": 4.15, "rev-vdW-DF2": 4.36, "optB88-vdW": 4.11}, {"member": "bare W(110)", "note": "MoCp₂H₂ → C₁₀H₁₁Mo* + H*, by C–H scission. Its top is a constrained structure, and no saddle.", "r²SCAN+rVV10": 5.57, "rev-vdW-DF2": 5.95, "optB88-vdW": 5.78}], "agreement": {"margin": 0.1, "all methods": {"on_each_member's_sign": {"agree": 3, "disagree": 0}, "on_each_pair's_order": {"agree": 3, "disagree": 0}}, "rev-vdW-DF2 against r²SCAN+rVV10": {"on_each_member's_sign": {"agree": 3, "disagree": 0}, "on_each_pair's_order": {"agree": 3, "disagree": 0}, "mean_difference": 0.283, "mean_absolute_difference_as_percent_of_the_mean_size": 6.5, "mean_absolute_difference_in_changes_between_members_as_percent_of_their_mean_size": 7.4}, "optB88-vdW against r²SCAN+rVV10": {"on_each_member's_sign": {"agree": 3, "disagree": 0}, "on_each_pair's_order": {"agree": 3, "disagree": 0}, "mean_difference": 0.0967, "mean_absolute_difference_as_percent_of_the_mean_size": 2.9, "mean_absolute_difference_in_changes_between_members_as_percent_of_their_mean_size": 10.8}}}, {"quantity": "the whole precursor's adsorption energy on the layer with one molecule missing, in eV", "methods_and_checks": ["Plane-wave PAW DFT on slabs in the DFT code. Learned potentials proposed the structures, r²SCAN+rVV10 converged them, and any other method is a single point on those. Energies have no zero-point terms. Each member has the fastest of its searched reactions, by transition-state theory at 250 °C and 10 Pa, so the sort can change along the series. A product can fall back until its by-product leaves, or until a further step uses it up, which is assumed to take a second. An H atom that splits off an arriving molecule on a metal is assumed not to return. The layer is one packing in a small periodic cell, on an ideal slab, and a missing molecule repeats in every cell. A real layer has a range of gaps, and boundaries and dirt, and can spread aside to make room. A co-reactant can also change it, as by hydrolysing a silane's remaining ligands. So these numbers don't say whether a real film grows. No barrier in a layer has been checked against a measurement. Forty cases on layers were searched again, from another seed and with twice the effort. In r²SCAN+rVV10, 76 bound states moved by 0.06 eV on average (5% of the binding), and three were lower by 0.2 to 0.9 eV. 126 reactions' tops moved by 0.15 eV (13% of their mean distance from the gas's level): 12 were lower by 0.2 to 1.3 eV, and 14 higher by 0.2 to 1.0. So the fastest rate at 250 °C moved over a hundredfold on 17 of 75 faces. Both searches share their potentials and their rules for sites, and can miss the same path. These are calculated steps on ideal slabs, and no forecast of whether or where a film grows, even where the methods agree. A rule that we built on such steps called 22 of 50 published cases of selective deposition rightly (44%), where always saying “no selectivity” gets 25."], "members": [{"member": "bare Mo(110)", "r²SCAN+rVV10": -0.49, "rev-vdW-DF2": -0.48, "optB88-vdW": -0.72}, {"member": "bare TiN(100)", "r²SCAN+rVV10": -0.5, "rev-vdW-DF2": -0.45, "optB88-vdW": -0.67}, {"member": "bare W(110)", "r²SCAN+rVV10": -0.57, "rev-vdW-DF2": -0.46, "optB88-vdW": -0.72}], "agreement": {"margin": 0.1, "all methods": {"on_each_member's_sign": {"agree": 3, "disagree": 0}, "on_each_pair's_order": {"agree": 0, "disagree": 0, "too_close_to_tell": 3}}, "rev-vdW-DF2 against r²SCAN+rVV10": {"on_each_member's_sign": {"agree": 3, "disagree": 0}, "on_each_pair's_order": {"agree": 0, "disagree": 0, "too_close_to_tell": 3}, "mean_difference": 0.0567, "mean_absolute_difference_as_percent_of_the_mean_size": 10.9, "mean_absolute_difference_in_changes_between_members_as_percent_of_their_mean_size": null}, "optB88-vdW against r²SCAN+rVV10": {"on_each_member's_sign": {"agree": 3, "disagree": 0}, "on_each_pair's_order": {"agree": 0, "disagree": 0, "too_close_to_tell": 3}, "mean_difference": -0.183, "mean_absolute_difference_as_percent_of_the_mean_size": 35.3, "mean_absolute_difference_in_changes_between_members_as_percent_of_their_mean_size": null}}}, {"quantity": "the energy of the fastest reaction's top on the layer with one molecule missing, from the reactants, in eV", "methods_and_checks": ["Plane-wave PAW DFT on slabs in the DFT code. Learned potentials proposed the structures, r²SCAN+rVV10 converged them, and any other method is a single point on those. Energies have no zero-point terms. Each member has the fastest of its searched reactions, by transition-state theory at 250 °C and 10 Pa, so the sort can change along the series. A product can fall back until its by-product leaves, or until a further step uses it up, which is assumed to take a second. An H atom that splits off an arriving molecule on a metal is assumed not to return. The layer is one packing in a small periodic cell, on an ideal slab, and a missing molecule repeats in every cell. A real layer has a range of gaps, and boundaries and dirt, and can spread aside to make room. A co-reactant can also change it, as by hydrolysing a silane's remaining ligands. So these numbers don't say whether a real film grows. No barrier in a layer has been checked against a measurement. Forty cases on layers were searched again, from another seed and with twice the effort. In r²SCAN+rVV10, 76 bound states moved by 0.06 eV on average (5% of the binding), and three were lower by 0.2 to 0.9 eV. 126 reactions' tops moved by 0.15 eV (13% of their mean distance from the gas's level): 12 were lower by 0.2 to 1.3 eV, and 14 higher by 0.2 to 1.0. So the fastest rate at 250 °C moved over a hundredfold on 17 of 75 faces. Both searches share their potentials and their rules for sites, and can miss the same path. These are calculated steps on ideal slabs, and no forecast of whether or where a film grows, even where the methods agree. A rule that we built on such steps called 22 of 50 published cases of selective deposition rightly (44%), where always saying “no selectivity” gets 25."], "members": [{"member": "bare Mo(110)", "note": "MoCp₂H₂ → C₁₀H₁₁Mo* + H*, by C–H scission. Its top is a constrained structure, and no saddle. Somewhere on its path inhibitors have moved across the face, with no barrier calculated for that.", "r²SCAN+rVV10": 0.61, "rev-vdW-DF2": 0.8, "optB88-vdW": 0.5}, {"member": "bare TiN(100)", "note": "[C₄H₉S]* + MoCp₂H₂ → H* + [C₄H₉S]MoH(C₅H₅)₂, where the inhibitor's group is in square brackets. Its top is a constrained structure, and no saddle. Somewhere on its path other bonds changed too, or an inhibitor was pushed up.", "r²SCAN+rVV10": 2.26, "rev-vdW-DF2": 2.41, "optB88-vdW": 2.16}, {"member": "bare W(110)", "note": "MoCp₂H₂ → C₁₀H₁₁Mo* + H*, by C–H scission. Somewhere on its path inhibitors have moved across the face, with no barrier calculated for that.", "r²SCAN+rVV10": 0.56, "rev-vdW-DF2": 0.83, "optB88-vdW": 0.7}], "agreement": {"margin": 0.1, "all methods": {"on_each_member's_sign": {"agree": 3, "disagree": 0}, "on_each_pair's_order": {"agree": 2, "disagree": 0, "too_close_to_tell": 1}}, "rev-vdW-DF2 against r²SCAN+rVV10": {"on_each_member's_sign": {"agree": 3, "disagree": 0}, "on_each_pair's_order": {"agree": 2, "disagree": 0, "too_close_to_tell": 1}, "mean_difference": 0.203, "mean_absolute_difference_as_percent_of_the_mean_size": 17.8, "mean_absolute_difference_in_changes_between_members_as_percent_of_their_mean_size": 7.1}, "optB88-vdW against r²SCAN+rVV10": {"on_each_member's_sign": {"agree": 3, "disagree": 0}, "on_each_pair's_order": {"agree": 2, "disagree": 0, "too_close_to_tell": 1}, "mean_difference": -0.0233, "mean_absolute_difference_as_percent_of_the_mean_size": 10.2, "mean_absolute_difference_in_changes_between_members_as_percent_of_their_mean_size": 14.7}}}]}